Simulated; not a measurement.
{"formula": "Fr2PdP", "space_group": "Amm2", "property": "Bader charges", "method": {"name": "r²SCAN+rVV10, with Bader's analysis of the density", "program": "our DFT code", "known_error": "In our tests on over 100 crystals, our DFT code's and VASP's mean charges of an element differed by 0.01 e in the median, and by about 0.3 e at most, in perchlorates, where our DFT code's match a calculation with all the electrons."}, "notes": ["Sites are numbered by element in the order of the structure's list, and are given only where an element's atoms differ by 0.05 e or more.", "A Bader charge is not an oxidation state: in a salt it's usually smaller, and in an alloy it also counts how the atoms share the space.", "Our own script averages the atoms' charges, and gives any maximum of the density on a bond between two like atoms of a non-metal or metalloid to those atoms.", "Electrons between the atoms, as in an electride, count as an atom's unless the density has a maximum there.", "The values leave out spin–orbit coupling.", "The remaining notes are on the crystal's structure and ground state.", "Nearly all the compounds of Fr from which the hull is built are copies of like elements' compounds, so a missing competing phase is likelier than usual."], "caution": "The crystal's structure or ground state is in some doubt; see the notes after the results.", "values": {"mean_charges_e": {"Fr": 0.69, "Pd": -0.5, "P": -0.88}, "charges_of_unlike_sites_e": {"P1": -0.86, "P2": -0.91}, "mean_basin_volumes_Å3": {"Fr": 40.8, "Pd": 27.3, "P": 33.6}}, "structure": {"cell": {"a": 6.876, "b": 11.159, "c": 7.426}, "sites": [["Fr", "4d", 0, 0.1691, 0], ["Fr", "4e", 0.5, 0.1743, 0.3165], ["Pd", "4c", 0.2909, 0, 0.6596], ["P", "2a", 0, 0, 0.5142], ["P", "2b", 0.5, 0, 0.9019]], "relaxed_in": "r²SCAN+rVV10", "starting_structure": "a guess, made by putting other elements into another crystal's structure, with its cell estimated from like compounds, by learned potentials and a fit to DFT's volumes"}, "ground_state": {"method": "r²SCAN+rVV10", "program": "our DFT code", "energy_above_hull_meV_per_atom": 13, "magnetic_order": "antiferromagnetic"}, "notes_on_the_results": {"notes": ["The remaining notes are on the crystal's structure and ground state.", "DFT often gives a metal weak moments that the real one lacks, so this one's may not be real."]}, "run_times": {"this_property": ["Our DFT code, r²SCAN+rVV10 single point with Bader charges (16 atoms, 192 k-points, spin-polarised): 3.4 min on 16 vCPUs (Intel Xeon)."]}}